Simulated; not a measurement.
{"series": "The (100) films of PtAl (B20) with both faces ending in Al and Pt that, as cut, lies 0.92 Å above the next layer, of Al and Pt, with O on the upper face", "what_changes": "the thickness", "about": "These values are gathered from the members' own records, and the series may have further members that aren't given here. A pair of members is compared in the methods that have both. The methods disagree on it if two put it in opposite orders, each by more than any stated margin, and it's otherwise too close to tell if one is within that margin. Signs are counted likewise. A percentage is null where the mean size is within the margin. Agreement between methods doesn't show that they're right.", "quantities": [{"quantity": "the ballistic conductance per area along [010], in 1/(fΩ m²)", "methods_and_checks": ["Plane-wave DFT in VASP, for perfect, free-standing cuts through the crystal, relaxed in r²SCAN, and scaled to each other method's lattice. The cover has one atom in each repeat of the bare film, or 4.2 per nm². It's perfectly ordered, so it changes the bands but scatters nothing. Its atoms lie 4.9 Å apart, in rows that are 4.9 Å apart and run at 0° to [010] and 90° to [001]. PBEsol+SOC has spin–orbit coupling. Sizes are nominal. The ballistic conductance counts the open channels at 300 K, and isn't a resistivity. It hasn't been checked against measurements."], "members": [{"member": "0.73 nm, of Al6Pt6O", "r²SCAN": 0.3, "PBEsol": 0.305, "RPBE": 0.313, "PBEsol+SOC": 0.282}, {"member": "1.22 nm, of Al10Pt10O", "r²SCAN": 0.24, "PBEsol": 0.247, "RPBE": 0.251, "PBEsol+SOC": 0.233}], "agreement": {"margin": 0.006, "all methods": {"on_each_member's_sign": {"agree": 2, "disagree": 0}, "on_each_pair's_order": {"agree": 1, "disagree": 0}}, "PBEsol against r²SCAN": {"on_each_member's_sign": {"agree": 2, "disagree": 0}, "on_each_pair's_order": {"agree": 1, "disagree": 0}, "mean_difference": 0.006, "mean_absolute_difference_as_percent_of_the_mean_size": 2.2, "mean_absolute_difference_in_changes_between_members_as_percent_of_their_mean_size": 3.3}, "RPBE against r²SCAN": {"on_each_member's_sign": {"agree": 2, "disagree": 0}, "on_each_pair's_order": {"agree": 1, "disagree": 0}, "mean_difference": 0.012, "mean_absolute_difference_as_percent_of_the_mean_size": 4.4, "mean_absolute_difference_in_changes_between_members_as_percent_of_their_mean_size": 3.3}, "PBEsol+SOC against r²SCAN": {"on_each_member's_sign": {"agree": 2, "disagree": 0}, "on_each_pair's_order": {"agree": 1, "disagree": 0}, "mean_difference": -0.0125, "mean_absolute_difference_as_percent_of_the_mean_size": 4.6, "mean_absolute_difference_in_changes_between_members_as_percent_of_their_mean_size": 18.3}}}, {"quantity": "the ballistic conductance per area along [001], in 1/(fΩ m²)", "methods_and_checks": ["Plane-wave DFT in VASP, for perfect, free-standing cuts through the crystal, relaxed in r²SCAN, and scaled to each other method's lattice. The cover has one atom in each repeat of the bare film, or 4.2 per nm². It's perfectly ordered, so it changes the bands but scatters nothing. Its atoms lie 4.9 Å apart, in rows that are 4.9 Å apart and run at 0° to [010] and 90° to [001]. PBEsol+SOC has spin–orbit coupling. Sizes are nominal. The ballistic conductance counts the open channels at 300 K, and isn't a resistivity. It hasn't been checked against measurements."], "members": [{"member": "0.73 nm, of Al6Pt6O", "r²SCAN": 0.34, "PBEsol": 0.341, "RPBE": 0.339, "PBEsol+SOC": 0.323}, {"member": "1.22 nm, of Al10Pt10O", "r²SCAN": 0.226, "PBEsol": 0.233, "RPBE": 0.238, "PBEsol+SOC": 0.22}], "agreement": {"margin": 0.006, "all methods": {"on_each_member's_sign": {"agree": 2, "disagree": 0}, "on_each_pair's_order": {"agree": 1, "disagree": 0}}, "PBEsol against r²SCAN": {"on_each_member's_sign": {"agree": 2, "disagree": 0}, "on_each_pair's_order": {"agree": 1, "disagree": 0}, "mean_difference": 0.004, "mean_absolute_difference_as_percent_of_the_mean_size": 1.4, "mean_absolute_difference_in_changes_between_members_as_percent_of_their_mean_size": 5.3}, "RPBE against r²SCAN": {"on_each_member's_sign": {"agree": 2, "disagree": 0}, "on_each_pair's_order": {"agree": 1, "disagree": 0}, "mean_difference": 0.0055, "mean_absolute_difference_as_percent_of_the_mean_size": 2.3, "mean_absolute_difference_in_changes_between_members_as_percent_of_their_mean_size": 11.4}, "PBEsol+SOC against r²SCAN": {"on_each_member's_sign": {"agree": 2, "disagree": 0}, "on_each_pair's_order": {"agree": 1, "disagree": 0}, "mean_difference": -0.0115, "mean_absolute_difference_as_percent_of_the_mean_size": 4.1, "mean_absolute_difference_in_changes_between_members_as_percent_of_their_mean_size": 9.6}}}, {"quantity": "the adsorption energy over half a molecule, in eV", "methods_and_checks": ["Plane-wave DFT in VASP, for perfect, free-standing cuts through the crystal, relaxed in r²SCAN, and scaled to each other method's lattice. The cover has one atom in each repeat of the bare film, or 4.2 per nm². It's perfectly ordered, so it changes the bands but scatters nothing. Its atoms lie 4.9 Å apart, in rows that are 4.9 Å apart and run at 0° to [010] and 90° to [001]. PBEsol+SOC has spin–orbit coupling. Sizes are nominal. The ballistic conductance counts the open channels at 300 K, and isn't a resistivity. It hasn't been checked against measurements."], "members": [{"member": "0.73 nm, of Al6Pt6O", "r²SCAN": -2.82, "PBEsol": -2.74, "RPBE": -2.39}, {"member": "1.22 nm, of Al10Pt10O", "r²SCAN": -2.81, "PBEsol": -2.74, "RPBE": -2.39}], "agreement": {"margin": 0.03, "all methods": {"on_each_member's_sign": {"agree": 2, "disagree": 0}, "on_each_pair's_order": {"agree": 0, "disagree": 0, "too_close_to_tell": 1}}, "PBEsol against r²SCAN": {"on_each_member's_sign": {"agree": 2, "disagree": 0}, "on_each_pair's_order": {"agree": 0, "disagree": 0, "too_close_to_tell": 1}, "mean_difference": 0.075, "mean_absolute_difference_as_percent_of_the_mean_size": 2.7, "mean_absolute_difference_in_changes_between_members_as_percent_of_their_mean_size": null}, "RPBE against r²SCAN": {"on_each_member's_sign": {"agree": 2, "disagree": 0}, "on_each_pair's_order": {"agree": 0, "disagree": 0, "too_close_to_tell": 1}, "mean_difference": 0.425, "mean_absolute_difference_as_percent_of_the_mean_size": 15.1, "mean_absolute_difference_in_changes_between_members_as_percent_of_their_mean_size": null}}}]}